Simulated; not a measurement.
{"series": "Wet etching by H₃O⁺ (hydrolysis), with 3 further water molecules: Si–GeH₃, with H or GeH₃ on the centre", "what_changes": "the number of GeH₃ groups on the centre", "about": "These values are gathered from the members' own records, and the series may have further members that aren't given here. A pair of members is compared in the methods that have both. The methods disagree on it if two put it in opposite orders, each by more than any stated margin, and it's otherwise too close to tell if one is within that margin. Signs are counted likewise. A percentage is null where the mean size is within the margin. Agreement between methods doesn't show that they're right.", "quantities": [{"quantity": "the free-energy barrier at 25 °C, in kJ/mol, as the largest rise from the separate reactants, their complex or an intermediate", "methods_and_checks": ["Each cluster is a free molecule, whose name gives the bond that breaks after a dash, or as atoms 1 and 2 of its SMILES, and one step's rate isn't a film's etch rate. The functionals' values are def2-TZVPD single points by PySCF 2.15.1, in SMD water unless another continuum is named, on B3LYP-D4's structures, which a learned potential proposed, and with B3LYP-D4's vibrations. Any CCSD(T) is Psi4 1.11's DLPNO, with MP2's correction to the basis limit and ωB97M-V's solvation. The separate reactants are the cluster alone, and the etchant with its waters, each at 1 mol/L but for water, which is pure. Every method's barrier is along the path whose top is the lowest found by ωB97M-V, though it may start from a minimum beside that path, and every method's highest free energy is on that same path, which needn't be the lowest by the other methods. These calculations missed their check against measurements. ωB97M-V's barriers are 13 kJ/mol (17%) off on average for molecules in water, and order 49 of 53 clearly different pairs rightly, but its differences are about as far off as the measured ones are large. Against films' etch rates it's 27 kJ/mol (30%) off for Si, Ge and their compounds, and 44 (54%) too low for metals' oxides. It orders only 24 of 35 clear pairs of films rightly, and wrongly makes nitride faster than silica in dilute HF, and Ge slower than Si in H₂O₂.", "H₃O⁺ has to stay beside the bond, and one of its own few waters attacks, so its barrier is probably higher than in a bath. ", "Water's own path also runs in such a bath, so a barrier above water's doesn't mean that this etchant slows the step."], "members": [{"member": "SiH₃–GeH₃", "note": "Direct.", "PBE0-D3(BJ)": 155.6, "r²SCAN-D4": 148.9, "LC-ωPBE-D3(BJ)": 171.7, "CCSD(T)": 171.4, "ωB97M-V in C-PCM": 173.0}, {"member": "SiH₂(GeH₃)–GeH₃", "note": "Direct.", "PBE0-D3(BJ)": 163.1, "r²SCAN-D4": 157.6, "LC-ωPBE-D3(BJ)": 177.4, "ωB97M-V in C-PCM": 187.7}, {"member": "SiH(GeH₃)₂–GeH₃", "note": "Direct.", "ωB97M-V": 170.9, "PBE0-D3(BJ)": 170.7, "r²SCAN-D4": 165.8, "LC-ωPBE-D3(BJ)": 183.9, "ωB97M-V in C-PCM": 193.2}, {"member": "Si(GeH₃)₃–GeH₃", "note": "Direct.", "ωB97M-V": 189.0, "PBE0-D3(BJ)": 193.8, "r²SCAN-D4": 189.8, "LC-ωPBE-D3(BJ)": 204.3, "ωB97M-V in C-PCM": 214.0}]}, {"quantity": "the path's highest free energy above the separate reactants at 25 °C, in kJ/mol", "methods_and_checks": ["Each cluster is a free molecule, whose name gives the bond that breaks after a dash, or as atoms 1 and 2 of its SMILES, and one step's rate isn't a film's etch rate. The functionals' values are def2-TZVPD single points by PySCF 2.15.1, in SMD water unless another continuum is named, on B3LYP-D4's structures, which a learned potential proposed, and with B3LYP-D4's vibrations. Any CCSD(T) is Psi4 1.11's DLPNO, with MP2's correction to the basis limit and ωB97M-V's solvation. The separate reactants are the cluster alone, and the etchant with its waters, each at 1 mol/L but for water, which is pure. Every method's barrier is along the path whose top is the lowest found by ωB97M-V, though it may start from a minimum beside that path, and every method's highest free energy is on that same path, which needn't be the lowest by the other methods. These calculations missed their check against measurements. ωB97M-V's barriers are 13 kJ/mol (17%) off on average for molecules in water, and order 49 of 53 clearly different pairs rightly, but its differences are about as far off as the measured ones are large. Against films' etch rates it's 27 kJ/mol (30%) off for Si, Ge and their compounds, and 44 (54%) too low for metals' oxides. It orders only 24 of 35 clear pairs of films rightly, and wrongly makes nitride faster than silica in dilute HF, and Ge slower than Si in H₂O₂.", "H₃O⁺ has to stay beside the bond, and one of its own few waters attacks, so its barrier is probably higher than in a bath. ", "Water's own path also runs in such a bath, so a barrier above water's doesn't mean that this etchant slows the step."], "members": [{"member": "SiH₃–GeH₃", "PBE0-D3(BJ)": 155.6, "r²SCAN-D4": 148.9, "LC-ωPBE-D3(BJ)": 171.7, "CCSD(T)": 171.4, "ωB97M-V in C-PCM": 173.0}, {"member": "SiH₂(GeH₃)–GeH₃", "PBE0-D3(BJ)": 163.1, "r²SCAN-D4": 157.6, "LC-ωPBE-D3(BJ)": 177.4, "ωB97M-V in C-PCM": 187.7}, {"member": "SiH(GeH₃)₂–GeH₃", "ωB97M-V": 170.9, "PBE0-D3(BJ)": 170.7, "r²SCAN-D4": 165.8, "LC-ωPBE-D3(BJ)": 183.9, "ωB97M-V in C-PCM": 193.2}, {"member": "Si(GeH₃)₃–GeH₃", "ωB97M-V": 189.0, "PBE0-D3(BJ)": 193.8, "r²SCAN-D4": 189.8, "LC-ωPBE-D3(BJ)": 204.3, "ωB97M-V in C-PCM": 214.0}]}]}